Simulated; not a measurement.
{"series": "Adsorption of ethyl compounds, EtX, on Si(100)-(2×1), with one Cl on each dimer atom, beyond DFT", "what_changes": "the head group X", "about": "These values are gathered from the members' own records, and the series may have further members that aren't given here. A pair of members is compared in the methods that have both. The methods disagree on it if two put it in opposite orders, each by more than any stated margin, and it's otherwise too close to tell if one is within that margin. Signs are counted likewise. A percentage is null where the mean size is within the margin. Agreement between methods doesn't show that they're right.", "quantities": [{"quantity": "adsorption energy, in eV", "methods_and_checks": ["Plane-wave PAW DFT, with one adsorbate in a periodic slab's cell. A learned potential proposed the poses, r²SCAN+rVV10 relaxed the best, and the other functionals took its lowest structure, which they relaxed again on metals and left as it was elsewhere, so another form may be lower in them. Each value is for the lowest structure found in which the adsorbate stays whole, counted from the clean slab and the free adsorbate, and is negative for binding. A member that reacted in every start, or in effect in its lowest structure, is missing. Reactions weren't searched for and no barrier was calculated, so a member with no remark on a lower product may be only metastable too. Members can also differ in their cell, as each one's coverage shows, and unlike surfaces in their slab's thickness and in how fully they're ended. The methods beyond DFT are single points on r²SCAN+rVV10's structures. The RPA takes the whole slab and PBEsol's orbitals, and rSE adds renormalised single excitations. A CCSD(T)-corrected value is RPA+rSE's on the slab, or failing that r²SCAN+rVV10's, plus CCSD(T)'s difference from it on a capped cluster."], "members": [{"member": "EtOH", "note": "0.8 per nm²; no bond to the surface; in r²SCAN+rVV10 its class is unchecked against measurements; in CCSD(T) its class is unchecked against measurements", "CCSD(T)-corrected": -0.24, "RPA+rSE": -0.25, "RPA": -0.17, "r²SCAN+rVV10": -0.25, "rev-vdW-DF2": -0.2, "RPBE-D3": -0.21, "HSE06-D3": -0.23, "ωB97M-V": -0.25}, {"member": "EtSH", "note": "0.8 per nm²; no bond to the surface; in r²SCAN+rVV10 its class is unchecked against measurements; in CCSD(T) its class is unchecked against measurements", "CCSD(T)-corrected": -0.27, "RPA+rSE": -0.27, "RPA": -0.2, "r²SCAN+rVV10": -0.27, "rev-vdW-DF2": -0.24, "RPBE-D3": -0.25, "HSE06-D3": -0.29, "ωB97M-V": -0.28}], "agreement": {"margin": 0.05, "all methods": {"on_each_member's_sign": {"agree": 2, "disagree": 0}, "on_each_pair's_order": {"agree": 0, "disagree": 0, "too_close_to_tell": 1}}, "RPA+rSE against CCSD(T)-corrected": {"on_each_member's_sign": {"agree": 2, "disagree": 0}, "on_each_pair's_order": {"agree": 0, "disagree": 0, "too_close_to_tell": 1}, "mean_difference": -0.005, "mean_absolute_difference_as_percent_of_the_mean_size": 2.0, "mean_absolute_difference_in_changes_between_members_as_percent_of_their_mean_size": null}, "RPA against CCSD(T)-corrected": {"on_each_member's_sign": {"agree": 2, "disagree": 0}, "on_each_pair's_order": {"agree": 0, "disagree": 0, "too_close_to_tell": 1}, "mean_difference": 0.07, "mean_absolute_difference_as_percent_of_the_mean_size": 27.5, "mean_absolute_difference_in_changes_between_members_as_percent_of_their_mean_size": null}, "r²SCAN+rVV10 against CCSD(T)-corrected": {"on_each_member's_sign": {"agree": 2, "disagree": 0}, "on_each_pair's_order": {"agree": 0, "disagree": 0, "too_close_to_tell": 1}, "mean_difference": -0.005, "mean_absolute_difference_as_percent_of_the_mean_size": 2.0, "mean_absolute_difference_in_changes_between_members_as_percent_of_their_mean_size": null}, "rev-vdW-DF2 against CCSD(T)-corrected": {"on_each_member's_sign": {"agree": 2, "disagree": 0}, "on_each_pair's_order": {"agree": 0, "disagree": 0, "too_close_to_tell": 1}, "mean_difference": 0.035, "mean_absolute_difference_as_percent_of_the_mean_size": 13.7, "mean_absolute_difference_in_changes_between_members_as_percent_of_their_mean_size": null}, "RPBE-D3 against CCSD(T)-corrected": {"on_each_member's_sign": {"agree": 2, "disagree": 0}, "on_each_pair's_order": {"agree": 0, "disagree": 0, "too_close_to_tell": 1}, "mean_difference": 0.025, "mean_absolute_difference_as_percent_of_the_mean_size": 9.8, "mean_absolute_difference_in_changes_between_members_as_percent_of_their_mean_size": null}, "HSE06-D3 against CCSD(T)-corrected": {"on_each_member's_sign": {"agree": 2, "disagree": 0}, "on_each_pair's_order": {"agree": 0, "disagree": 0, "too_close_to_tell": 1}, "mean_difference": -0.005, "mean_absolute_difference_as_percent_of_the_mean_size": 5.9, "mean_absolute_difference_in_changes_between_members_as_percent_of_their_mean_size": null}, "ωB97M-V against CCSD(T)-corrected": {"on_each_member's_sign": {"agree": 2, "disagree": 0}, "on_each_pair's_order": {"agree": 0, "disagree": 0, "too_close_to_tell": 1}, "mean_difference": -0.01, "mean_absolute_difference_as_percent_of_the_mean_size": 3.9, "mean_absolute_difference_in_changes_between_members_as_percent_of_their_mean_size": null}}}]}